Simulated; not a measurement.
{"subject": "a clean grain boundary", "material": "NiSi2 (fluorite)", "boundary": "Σ9 (114)[1-10] symmetric tilt boundary", "method": "Plane-wave PAW DFT in our DFT code, at 0 K, without vibrations or spin–orbit coupling. The cell is a periodic bicrystal of 132 atoms, with two equivalent boundaries about 14 Å apart. r²SCAN relaxed its atoms (to 0.01 eV/Å, from a shaken start in place of the program's test for saddles) and its third vector, with the other two held at r²SCAN's bulk lattice. The boundary's energy is the bicrystal's excess over the perfect crystal, on the same k-points in the plane. The work of separation is the energy to part one boundary into two faces in 2 times its repeat, so it has no plastic work and no larger reconstruction. The faces are as the cut leaves them, and may keep part of the boundary. They may also be rough, or rebuild within that repeat as they relax. r²SCAN relaxed the faces on a coarser mesh, and their energy is on one as fine as the bicrystal's. The values in PBEsol and RPBE are single points on r²SCAN's structures, scaled evenly to each method's own bulk volume. The bicrystal's mesh has 64 k-points, a Gaussian smearing of 0.15 eV is extrapolated to none, and the smooth cutoff's middle is 480 eV in r²SCAN, 450 eV in PBEsol and 450 eV in RPBE. The search for lower electronic states was on for these energies.", "search": "Potentials only proposed the structures. 966 trials, many with annealing, varied the grains' slide and the boundary's number of atoms, in repeats of up to 2 coincidence cells, at the crystal's own composition. Most ran on the learned potential NEP89, and the learned potential PET-MAD ranked the best. The first two searches, which were independent, ended on the same energy. r²SCAN relaxed 4 candidates, and this is the lowest that ended soundly, or the simplest within 0.003 J/m² plus 0.7% of it. The cut is the weakest that the potential found in 763 trials, in the boundary's own repeat and a larger one. It tried flat and wavy cuts, and others from annealing which side each atom goes to, on a fitted count of broken bonds.", "lab_check": "Our energies of conducting compounds' boundaries have no lab check, as we found no usable measurement.", "our_tests": "These are of samples from all our crystals. Of 62 boundaries searched again, about three times as long and from other seeds, 4 fell by 3 to 5% in energy and no other by over 1%. In 30, grains 1.7 times as thick changed the energy by 1.3% on average (at most 6.5%), and the excess volume by 0.03 Å (10% of its mean). Relaxing 13 again, with no symmetry and the program's own tolerances and test for saddles, left 12 within 0.5%, while one grain of the other transformed. On six, VASP's r²SCAN was within 3% of our DFT code's in the work of separation, and in the energy within 4%, or 0.003 J/m² for a twin of 0.02.", "doubts": ["Its work of separation is an upper bound, as a larger repeat or a further search may find a weaker cut.", "Some of these results are doubtful; see the notes after them."], "geometry": {"relation": "The upper grain is the lower one turned by 180° about the boundary's normal.", "disorientation_deg": 38.9, "lower_grain's_directions": {"x": "[1-10]", "y": "[22-1]"}, "r²SCAN_lattice_constants_A": [5.386, 5.386, 5.386], "in_series": ["symmetric tilt about [1-10], at 38.9° (the tilt angle, which is 0° on (001))", "the misorientation of the (114) twin, on other planes through [1-10], at 0° (the plane's inclination to (114))"]}, "boundary_energy_J_m2": {"r²SCAN": 0.861, "PBEsol": 0.835, "RPBE": 0.716}, "work_of_separation_J_m2": {"r²SCAN": 2.33, "PBEsol": 2.58, "RPBE": 1.77}, "agreement": "The methods agree on the sign of the boundary's energy, and span 17% of r²SCAN's value. The methods agree on the sign of the work of separation, and span 35% of r²SCAN's value.", "r²SCAN_plain_faces": {"about": "r²SCAN relaxed the perfect crystal's slab, 14 Å thick or more and in its smallest repeat, at the flat cut on this plane that the potential found weakest. Where the grains' planes differ, it's the mean of their two slabs. The work to those faces is the work of that cleaving less the boundary's energy.", "work_of_cleaving_the_perfect_crystal_J_m2": 3.17, "work_of_separation_to_those_faces_J_m2": 2.31}, "r²SCAN_form": {"about": "A bond joins unlike atoms within 2.92 Å, so any between like atoms go uncounted. An atom is disturbed if its nearest shells, of twelve or more atoms, lie, as a root mean square, over a tenth of the shortest bond from their places in either grain. A hole's radius is the distance from its middle to the nearest nucleus. Counts are for one boundary.", "excess_volume_A3_per_A2": 0.18, "repeat_in_coincidence_cells": 1, "repeat's_area_A2": 61.5, "the_boundary's_plane_is": "no mirror or glide plane", "disturbed_atoms_per_nm2": 55.2, "net_bonds_missing_per_nm2": 11.4, "bonds_cut_in_separation_per_nm2": 18.7, "shortest_distances_A": {"bicrystal": {"Ni–Ni": 2.52, "Ni–Si": 2.21, "Si–Si": 2.31}, "bulk": {"Ni–Ni": 3.81, "Ni–Si": 2.33, "Si–Si": 2.69}}, "roomiest_hole's_radius_A": {"bicrystal": 2.52, "bulk": 2.33}}, "r²SCAN_sites": {"about": "The 12 most disturbed of the boundary's unlike sites, and then the bulk's.", "columns": ["element", "height_over_the_boundary_A", "in_each_repeat", "bonds", "shortest_bond_A", "mean_bond_A", "voronoi_volume_A3", "bader_charge_e"], "rows": [["Si", -0.54, 1, 3, 2.27, 2.3, 14.3, 0.29], ["Si", 1.32, 1, 2, 2.3, 2.3, 14.9, 0.33], ["Si", -0.51, 1, 3, 2.27, 2.33, 14.1, 0.41], ["Ni", -0.45, 1, 7, 2.23, 2.29, 12.0, -0.97], ["Ni", 0.4, 1, 7, 2.3, 2.34, 12.5, -0.74], ["Si", 0.63, 1, 3, 2.34, 2.42, 15.5, 0.12], ["Ni", 0.84, 1, 6, 2.25, 2.3, 12.7, -0.77], ["Si", -0.22, 1, 5, 2.35, 2.38, 14.4, 0.34], ["Ni", -0.74, 1, 8, 2.31, 2.38, 12.1, -0.72], ["Si", -1.7, 1, 4, 2.27, 2.3, 14.1, 0.53], ["Si", -0.87, 1, 4, 2.33, 2.35, 13.9, 0.49], ["Si", 2.8, 1, 3, 2.41, 2.43, 14.7, 0.25], ["Ni", "bulk", null, 8, 2.33, 2.33, 11.0, -0.98], ["Si", "bulk", null, 4, 2.33, 2.33, 14.0, 0.49]]}, "r²SCAN_other_forms": [{"repeat_in_coincidence_cells": 1, "boundary_energy_J_m2": 0.868, "excess_volume_A3_per_A2": 0.22}, {"repeat_in_coincidence_cells": 2, "boundary_energy_J_m2": 0.899, "excess_volume_A3_per_A2": 0.21}], "r²SCAN_structure": {"about": "The relaxed bicrystal, in Cartesian Å. One boundary lies at z = 14.15, and the other at about 0.", "cell": [[3.809, 0.0, 0.0], [0.0, 16.158, 0.0], [0.0, 0.0, 28.3]], "atoms": ["Ni 0.89 14.15 0.40", "Si 2.75 1.17 0.63", "Si 0.94 7.03 0.81", "Ni 2.84 10.93 0.84", "Si 2.80 15.06 1.32", "Si 2.84 8.75 1.42", "Ni 1.08 4.79 1.44", "Si 0.94 2.53 1.59", "Si 0.94 10.49 1.98", "Si 2.95 4.34 2.56", "Si 2.85 12.30 2.62", "Ni 0.95 8.28 2.73", "Si 0.94 13.99 2.80", "Ni 2.88 2.00 2.94", "Si 0.99 6.05 3.28", "Si 2.87 15.90 3.60", "Si 2.86 7.82 3.88", "Ni 0.95 11.84 3.91", "Si 0.97 1.49 4.20", "Si 0.96 9.63 4.53", "Ni 2.90 5.60 4.55", "Ni 0.96 15.37 4.82", "Si 2.89 3.30 4.89", "Si 2.86 11.42 5.12", "Si 0.99 5.10 5.72", "Si 0.96 13.22 5.73", "Ni 2.87 9.16 5.75", "Ni 0.98 2.83 6.15", "Si 2.87 14.98 6.16", "Si 2.89 6.92 6.40", "Si 0.98 0.60 6.78", "Si 0.97 8.68 6.97", "Ni 2.87 12.80 7.02", "Si 2.89 2.42 7.46", "Si 2.86 10.55 7.58", "Ni 0.99 6.44 7.63", "Ni 2.88 0.21 8.07", "Si 0.99 4.16 8.14", "Si 0.96 12.36 8.27", "Ni 0.96 10.06 8.76", "Si 2.88 14.19 8.86", "Si 2.89 5.99 8.87", "Si 0.98 15.97 9.39", "Ni 2.90 3.73 9.40", "Si 0.97 7.83 9.50", "Si 2.86 9.62 10.02", "Si 2.92 1.51 10.08", "Ni 0.97 13.80 10.13", "Si 0.90 11.48 10.63", "Ni 2.88 7.37 10.68", "Si 1.00 3.32 10.72", "Si 2.89 5.15 11.35", "Ni 1.02 1.07 11.35", "Si 2.88 13.30 11.39", "Ni 2.78 11.06 11.72", "Si 0.98 7.01 12.07", "Si 1.08 15.02 12.13", "Si 2.87 8.85 12.45", "Ni 0.98 4.71 12.53", "Si 2.93 0.61 12.71", "Si 1.01 2.50 13.28", "Ni 3.02 14.50 13.41", "Si 3.42 12.23 13.61", "Si 1.46 10.84 13.64", "Ni 0.94 8.63 13.70", "Si 2.88 4.28 13.93", "Ni 2.92 2.01 14.55", "Si 1.05 14.99 14.78", "Si 2.87 9.13 14.96", "Ni 0.97 5.23 14.99", "Si 1.01 1.09 15.47", "Si 0.97 7.41 15.57", "Ni 2.73 11.36 15.59", "Si 2.87 13.63 15.74", "Si 2.87 5.67 16.13", "Si 0.86 11.82 16.71", "Si 0.95 3.86 16.77", "Ni 2.86 7.88 16.88", "Si 2.87 2.17 16.95", "Ni 0.93 14.16 17.09", "Si 2.82 10.11 17.43", "Si 0.94 0.26 17.75", "Si 0.95 8.34 18.03", "Ni 2.86 4.32 18.06", "Si 2.83 14.66 18.35", "Si 2.85 6.53 18.68", "Ni 0.91 10.55 18.70", "Ni 2.85 0.79 18.97", "Si 0.92 12.86 19.04", "Si 0.95 4.74 19.27", "Si 2.82 11.05 19.87", "Si 2.84 2.94 19.88", "Ni 0.94 7.00 19.90", "Ni 2.83 13.33 20.30", "Si 0.94 1.17 20.31", "Si 0.92 9.24 20.55", "Si 2.83 15.55 20.93", "Si 2.84 7.48 21.12", "Ni 0.94 3.35 21.17", "Si 0.92 13.74 21.61", "Si 0.94 5.61 21.73", "Ni 2.82 9.72 21.78", "Ni 0.92 15.95 22.22", "Si 2.82 11.99 22.29", "Si 2.85 3.80 22.42", "Ni 2.85 6.10 22.91", "Si 0.93 1.97 23.01", "Si 0.92 10.17 23.02", "Si 2.83 0.19 23.54", "Ni 0.91 12.43 23.55", "Si 2.83 8.33 23.65", "Si 0.94 6.54 24.17", "Si 0.89 14.65 24.23", "Ni 2.84 2.36 24.28", "Si 2.91 4.67 24.78", "Ni 0.93 8.79 24.83", "Si 2.81 12.83 24.87", "Si 0.92 11.01 25.50", "Ni 2.79 15.09 25.50", "Si 0.93 2.86 25.54", "Ni 1.03 5.10 25.87", "Si 2.83 9.15 26.22", "Si 2.73 1.14 26.28", "Si 0.94 7.31 26.60", "Ni 2.82 11.45 26.68", "Si 0.88 15.55 26.86", "Si 2.80 13.66 27.43", "Ni 0.78 1.66 27.56", "Si 0.39 3.93 27.76", "Si 2.35 5.32 27.79", "Ni 2.87 7.53 27.85", "Si 0.92 11.88 28.08"]}, "notes_on_the_results": {"doubts": ["Few or none of the search's random starts led straight to this form, so a lower one may well exist.", "The grains are distorted even in their middles (an atom's neighbours lie up to 0.15 Å from their places), so the two boundaries interact. ", "Its other forms may differ from it only in their grains' thickness."]}, "run_times": ["search for the boundary's low forms, on the learned potential NEP89 (in LAMMPS) and the learned potential PET-MAD, 2 runs: 1,532 to 1,650 s each on 16 vCPUs (AMD EPYC).", "r²SCAN relaxation of the bulk, in our DFT code (3 atoms): 19 s on 16 vCPUs (AMD EPYC).", "r²SCAN relaxation of one form of the boundary, with single points of it and of the perfect crystal, in our DFT code, 2 runs (126 atoms): 561 to 638 s each on 16 vCPUs (AMD EPYC, Intel Xeon).", "r²SCAN relaxation of one form of the boundary, with single points of it and of the perfect crystal, in our DFT code, 2 runs (132 to 252 atoms): 444 to 487 s each on 32 vCPUs (AMD EPYC, Intel Xeon).", "r²SCAN single points of the bicrystal and the perfect crystal, in our DFT code, 3 runs (126 to 252 atoms): 651 to 1,967 s each on 32 vCPUs (AMD EPYC).", "search for the weakest cut, on the learned potential PET-MAD, 2 runs (132 to 264 atoms): 226 to 294 s each on 16 vCPUs (AMD EPYC).", "r²SCAN relaxation and single point of the cleaved cell, in our DFT code, 2 runs (132 atoms): 1,096 to 1,503 s each on 32 vCPUs (AMD EPYC, Intel Xeon).", "search for the weakest cut, by annealing on broken bonds and then on the learned potential PET-MAD, 2 runs (132 to 264 atoms): 330 to 331 s each on 16 vCPUs (AMD EPYC, Intel Xeon).", "r²SCAN relaxation and single point of the cleaved cell, in our DFT code, 2 runs (69 to 264 atoms): 25 to 168 s each on one H100.", "PBEsol relaxation of the bulk, in our DFT code (3 atoms): 17 s on 16 vCPUs (AMD EPYC).", "PBEsol single points of the bicrystal and the perfect crystal, in our DFT code (132 atoms): 327 s on 32 vCPUs (AMD EPYC).", "PBEsol single point of the cleaved cell, in our DFT code (264 atoms): 44 s on one H100.", "RPBE relaxation of the bulk, in our DFT code (3 atoms): 24 s on 16 vCPUs (AMD EPYC).", "RPBE single points of the bicrystal and the perfect crystal, in our DFT code (132 atoms): 379 s on 32 vCPUs (AMD EPYC).", "RPBE single point of the cleaved cell, in our DFT code (264 atoms): 52 s on one H100.", "r²SCAN single points of the bicrystal and the perfect crystal, in our DFT code, in which at least one calculation stopped for want of memory: 1,920 s on 32 vCPUs (Intel Xeon).", "search for the perfect crystal's weakest flat cut, on the learned potential PET-MAD (69 atoms): 40 s on 8 vCPUs (AMD EPYC)."]}